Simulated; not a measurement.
{"property": "the segregation of a surface solute to a step, and its effect on the step's energy", "crystal": "fcc Ir", "terrace": "(111)", "step": "the B step (close-packed, with a triangular microfacet)", "guest": "Mo", "series": ["Solutes at the B step (close-packed, with a triangular microfacet) on Ir(111), by the guest", "Mo as a solute at steps, by the surface and its step"], "method": "Plane-wave PAW DFT in VASP 6.6.1, in r²SCAN+rVV10, PBEsol and RPBE, with the datasets Mo_pv and Ir (made for PBE), a cutoff of 400 eV and 0.3 eV of first-order Methfessel–Paxton smearing, from which the energies are extrapolated to none. In rVV10, b is 11.95. PBEsol relaxed the atoms, keeping their symmetry, until no force passed 0.019 eV/Å, with rough real-space projectors and 8 k-points in the whole zone. Each method's energy is a single point on that structure, stretched to the method's own bulk lattice, on 18 k-points in PBEsol and as dense a mesh in the others. The guest began with 6 μB (shared over all its dataset's valence electrons) in every run, with collinear spins, from a density without spin. The guest's moment is that within its PAW sphere. There is no spin–orbit, zero-point or thermal term. No reconstruction was tried, though some real faces and edges have one. The slab is a (332) vicinal face of 81 atoms, about 5 layers thick with its lowest 39 atoms held, whose terraces are 12.5 Å wide. It has one guest in each 8.1 Å along the steps. All sites share that cell and k-mesh, and the single points have a dipole correction.", "definitions": "The guest took the place of one Ir atom in the top layer: in the terrace's middle, in the step's edge, or in its foot, which is the lower terrace's first bare row. It was also added against the step, where the next row would begin, and in each sort of hollow in the terrace's middle. Those slabs have one more Ir atom, which is counted at the bulk metal's energy, as if it came from a kink. Deeper sites, kinks and pairs of guests weren't tried, and any of them may lie lower. The binding is the lowest energy in the terrace's middle less the lowest at the step, so a positive one means that the guest gathers at steps. The ratio of occupancies is the Boltzmann factor of that alone, for dilute guests in equilibrium. The change in the step's energy is for moving one guest from the terraces to each 8.1 Å of step. Distances are PBEsol's, with the edge and the terrace's plane taken at the unrelaxed sites, and neighbours' coordinates are along the step, across it towards the lower terrace, and up from the terrace. A change in the work function is from the clean slab's, is converged only to about 0.04 eV, and is left out where a run's density hadn't settled enough for that.", "known_errors": "This method missed our check against 30 observations of whether a guest gathers at steps, which asked it to beat always guessing steps. The sign of r²SCAN+rVV10's binding was right in 27 of the 29 that it was run on, and PBEsol's and RPBE's in 28 of 30, exactly as many as by that guess. Every wrong sign was that of a binding within about 0.06 eV of zero, and r²SCAN+rVV10's for Fe in Pt compared unlike magnetic states. The test is weak: only two of the observed guests stay on terraces, several were seen as rows and not as single atoms, and it doesn't test the binding's size. Those counts are for our usual k-mesh. On a denser one, r²SCAN+rVV10's binding of S on Cu(100) goes from just under zero to 0.02 eV, which makes that sign wrong too. The cell's size is the largest numerical error that we found. In PBEsol tests of guests on Cu, Mo and Ru, terraces about 1.5 times as wide moved the binding by 0.01 to 0.12 eV, which is 5 to 40% of those over 0.1 eV. From five to seven layers, that of Cu in Mo ranged from 0.30 to 0.35 eV. From five to eight, that of In in Cu fell from 0.13 to 0.09 eV, though on a denser k-mesh only from 0.11 to 0.10. Denser meshes moved four guests' bindings by at most 0.02 eV (17%), but that of S on a thinner slab of Cu(100) from 0.03 to 0.06 eV. For 40 guests on Cu and Ag that we chose for their sensitivity to the mesh, one 1.4 times as dense each way as our usual one moved the bindings by a median of 0.03 eV and by at most 0.05 eV, and those over 0.1 eV by 4 to 30%. On Al, a mesh 1.7 times as dense each way as our usual one moved them by up to 0.05 eV, which took that of Ag from 0.25 to 0.20 eV (20%). Relaxing in each method moved those of In and O on Cu, which have no spin, by under 0.01 eV (5%). In r²SCAN+rVV10 it lowered that of Mo in Cu, whose moment differs between methods, by 0.03 eV (19%). Randomly moved starts found no lower site in four cases.", "binding_to_the_step_eV": {"r²SCAN+rVV10": 0.35, "PBEsol": 0.33, "RPBE": 0.35}, "agreement": "The methods agree on its sign, and their range is 7% of their mean.", "energies_relative_to_that_in_the_terrace_eV": {"in the edge": {"r²SCAN+rVV10": -0.07, "PBEsol": -0.07, "RPBE": -0.03}, "in the foot": {"r²SCAN+rVV10": -0.35, "PBEsol": -0.33, "RPBE": -0.35}, "added against the step": {"r²SCAN+rVV10": 0.85, "PBEsol": 0.86, "RPBE": 0.85}, "added on the terrace": {"r²SCAN+rVV10": 1.77, "PBEsol": 1.82, "RPBE": 1.55}}, "lowest_at_the_step": {"r²SCAN+rVV10": "in the foot", "PBEsol": "in the foot", "RPBE": "in the foot"}, "check_of_the_k_mesh": "On the relaxations' mesh, which is about 1.5 times as coarse each way, PBEsol's binding changes by +9 meV (3%), and its energies relative to the terrace by up to 53 meV. The values' own mesh usually errs by much less.", "log10_of_the_ratio_of_the_best_step_site's_occupancy_to_the_best_terrace_site's": {"25 °C": {"r²SCAN+rVV10": 5.8, "PBEsol": 5.6, "RPBE": 6.0}, "200 °C": {"r²SCAN+rVV10": 3.7, "PBEsol": 3.5, "RPBE": 3.8}, "400 °C": {"r²SCAN+rVV10": 2.6, "PBEsol": 2.5, "RPBE": 2.6}}, "change_in_the_step's_energy_at_this_coverage_meV_per_ang": {"r²SCAN+rVV10": -42, "PBEsol": -40, "RPBE": -43}, "clean_step_energy_from_thicker_slabs_meV_per_ang": {"r²SCAN+rVV10": 237, "PBEsol": 239, "RPBE": 188}, "sites": [{"site": 1, "place": "in the terrace", "nearest_atoms": "3 Ir beneath the surface at 2.63 to 2.64 Å and 6 Ir of the terrace at 2.70 to 2.72 Å", "above_the_terrace's_plane_ang": -0.07, "energy_relative_to_that_in_the_terrace_eV": {"r²SCAN+rVV10": 0.0, "PBEsol": 0.0, "RPBE": 0.0}, "moment_muB": {"r²SCAN+rVV10": 0.0, "PBEsol": 0.0, "RPBE": 0.0}, "neighbours_from_the_guest_ang": ["Ir 1.34 0.77 -2.12", "Ir -1.34 0.77 -2.12", "Ir 0.00 -1.56 -2.13", "Ir 1.36 -2.33 0.01", "Ir -1.36 -2.33 0.01", "Ir 2.70 -0.01 0.01", "Ir -2.70 -0.01 0.01", "Ir 1.35 2.36 0.00", "Ir -1.35 2.36 0.00"]}, {"site": 2, "place": "in the edge", "nearest_atoms": "1 Ir beneath the surface at 2.53 Å, 2 Ir of the foot at 2.61 Å, 2 Ir of the terrace at 2.61 Å and 2 Ir of the edge at 2.72 Å", "beyond_the_edge_ang": -0.15, "above_the_edge_ang": -0.1, "energy_relative_to_that_in_the_terrace_eV": {"r²SCAN+rVV10": -0.07, "PBEsol": -0.07, "RPBE": -0.03}, "moment_muB": {"r²SCAN+rVV10": 0.0, "PBEsol": 0.0, "RPBE": 0.0}, "neighbours_from_the_guest_ang": ["Ir 0.00 -1.40 -2.11", "Ir -1.34 0.98 -2.01", "Ir -1.35 -2.23 0.03", "Ir 1.34 0.98 -2.01", "Ir 1.35 -2.23 0.03", "Ir 2.72 0.00 0.00", "Ir -2.72 0.00 0.00"]}, {"site": 3, "place": "in the foot", "nearest_atoms": "2 Ir of the edge at 2.61 Å, 2 Ir of the foot at 2.69 Å, 2 Ir of the terrace at 2.69 Å and 5 Ir beneath the surface at 2.76 to 2.79 Å", "beyond_the_edge_ang": 0.82, "above_the_edge_ang": -2.11, "energy_relative_to_that_in_the_terrace_eV": {"r²SCAN+rVV10": -0.35, "PBEsol": -0.33, "RPBE": -0.35}, "moment_muB": {"r²SCAN+rVV10": 0.0, "PBEsol": 0.0, "RPBE": 0.0}, "neighbours_from_the_guest_ang": ["Ir 1.33 -0.97 2.02", "Ir -1.33 -0.97 2.02", "Ir 1.34 2.32 -0.16", "Ir -1.34 2.32 -0.16", "Ir 2.69 0.01 -0.04", "Ir -2.69 0.01 -0.04", "Ir 1.35 0.71 -2.30", "Ir 1.35 -2.40 -0.13", "Ir -1.35 0.71 -2.30", "Ir -1.35 -2.40 -0.13", "Ir 0.00 -1.60 -2.28"]}, {"site": 4, "place": "added against the step", "nearest_atoms": "1 Ir of the foot at 2.49 Å, 2 Ir of the edge at 2.54 Å and 2 Ir of the terrace at 2.61 Å", "beyond_the_edge_ang": 2.13, "above_the_edge_ang": -0.15, "energy_relative_to_that_in_the_terrace_eV": {"r²SCAN+rVV10": 0.85, "PBEsol": 0.86, "RPBE": 0.85}, "change_in_the_work_function_eV": {"PBEsol": -0.35}, "moment_muB": {"r²SCAN+rVV10": 0.0, "PBEsol": 0.0, "RPBE": 0.0}, "neighbours_from_the_guest_ang": ["Ir 0.00 -1.35 -2.09", "Ir -1.37 -2.13 0.04", "Ir 1.37 -2.13 0.04", "Ir -1.35 1.01 -1.99", "Ir 1.35 1.01 -1.99"]}, {"site": 5, "place": "added on the terrace, in an hcp hollow", "nearest_atoms": "3 Ir of the terrace at 2.35 to 2.36 Å", "above_the_terrace's_plane_ang": 1.67, "energy_relative_to_that_in_the_terrace_eV": {"r²SCAN+rVV10": 1.77, "PBEsol": 1.82, "RPBE": 1.55}, "change_in_the_work_function_eV": {"PBEsol": -0.87}, "moment_muB": {"r²SCAN+rVV10": 0.0, "PBEsol": 0.0, "RPBE": 0.0}, "neighbours_from_the_guest_ang": ["Ir -1.45 -0.84 -1.65", "Ir 1.45 -0.84 -1.65", "Ir 0.00 1.68 -1.66"]}, {"site": 6, "place": "added on the terrace, in an fcc hollow", "nearest_atoms": "3 Ir of the terrace at 2.34 to 2.35 Å", "above_the_terrace's_plane_ang": 1.73, "energy_above_this_place's_lowest_in_the_relaxations_eV": {"PBEsol": 0.21}, "moment_muB": {"PBEsol": 0.0}}], "clean_slab_in_PBEsol": {"work_function_eV": 5.41, "atom_of_the_terrace": {"neighbours_within_3.3_ang": 9, "filled_d_states'_centre_relative_to_the_Fermi_level_eV": -3.15}, "atom_of_the_foot": {"neighbours_within_3.3_ang": 11, "filled_d_states'_centre_relative_to_the_Fermi_level_eV": -3.54}, "atom_of_the_edge": {"neighbours_within_3.3_ang": 7, "filled_d_states'_centre_relative_to_the_Fermi_level_eV": -2.91}}, "bulk_lattices_ang": {"r²SCAN+rVV10": {"a": 3.848}, "PBEsol": {"a": 3.835}, "RPBE": {"a": 3.888}}, "run_times": ["r²SCAN+rVV10 fit of a bulk lattice, in VASP (1 atoms): 113 s on 16 vCPUs (AMD EPYC).", "PBEsol fit of a bulk lattice, in VASP (1 atoms): 34 s on 16 vCPUs (AMD EPYC).", "RPBE fit of a bulk lattice, in VASP (1 atoms): 33 s on 16 vCPUs (AMD EPYC).", "PBEsol relaxation of a slab, in VASP (27 atoms): 611 s on 16 vCPUs (AMD EPYC).", "PBEsol relaxation of a slab, in VASP, 6 runs (81 to 82 atoms): 1,405 to 4,518 s each on 32 vCPUs (AMD EPYC).", "PBEsol single point of a slab, in VASP, 7 runs (81 to 82 atoms): 1,035 to 2,025 s each on 32 vCPUs (AMD EPYC, Intel Xeon).", "r²SCAN+rVV10 single point of a slab, in VASP, 5 runs (81 to 82 atoms): 3,242 to 4,611 s each on 32 vCPUs (AMD EPYC).", "RPBE single point of a slab, in VASP, 5 runs (81 to 82 atoms): 1,479 to 2,761 s each on 32 vCPUs (AMD EPYC, Intel Xeon)."]}